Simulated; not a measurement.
{"subject": "Diffusion of Mo along the coincidence interface of Ru(0001) with O-terminated α-quartz SiO2(0001)", "series": ["Solutes and the host's own atoms diffusing along the coincidence interface of Ru(0001) with O-terminated α-quartz SiO2(0001), in which the moving element changes", "Diffusion of Mo along interfaces of Ru (hcp), in which the liner or cap changes"], "method": "Plane-wave PAW r²SCAN, at a cutoff of 540 eV, with no spin–orbit coupling, zero-point energy, tunnelling or entropy. The periodic cell has 159 sites and one defect, 9.8 Å from its images. Its size is fixed, as are the atoms at its second interface, 14.3 Å away through the Ru and 11.1 Å on the other side. The perfect crystal's cell has 96 sites, and meshes that are about as dense. A learned potential proposed the defect's forms and the hops between them, some of several atoms at once, from 4.5 Å into the Ru, where heights are negative, to 1.0 Å beyond the interface. The guest wasn't tried on the sites of the SiO2 or inside that, where it may lie lower. An optimiser of ours then relaxed on r²SCAN's forces the forms that might be lowest, and the forms and saddles of the lowest routes, aiming at 0.03 eV/Å, on 6 k-points and with a Gaussian smearing of 0.25 eV. Those runs had no spin. It passed by those of the host's hops that the potential, corrected by the case's DFT results, put about 0.3 eV or more under their route's top. For some lesser hop it found only a path that stays under the route's top, and no saddle. Hops in which atoms pass from site to site in a ring round the cell were left out. Each relaxed hop was traced from end to end, in steps that move no atom by more than about 1 Å, so a short one may have no points but its ends and its top. No frequencies were calculated. Each energy is a single point on 31 k-points, with a search for lower electronic states, extrapolated from a smearing of 0.15 eV. There the program solves a few k-points and interpolates to the rest, and the search's trials take a coarser mesh. The other methods are such single points on r²SCAN's deciding structures, on 31 k-points, scaled to their own volume of Ru: PBEsol (510 eV, lengths × 0.9954) and RPBE (510 eV, lengths × 1.0116). Lengths, charges and moments are r²SCAN's. A route is a chain of hops that carries Mo on without end, at least partly along the named direction, and its migration barrier is its highest point over that defect's lowest form. A guest and its vacancy or extra atom travel together, within about half the cell's width, so routes on which they part are left out. Each activation energy counts from the lowest state in its own cell, so where the interface binds the mover it can have a higher one than the crystal and still carry more. An activation energy adds the cost of forming that defect from the lowest state of Mo in the same cell, with the host's atoms taken from or given to the perfect crystal.", "known_errors": "In random cases without a gap, a second search, twice as hard and on another potential, changed the easiest direction's value by 0.03 eV on average (2% of the mean value), and by over 0.1 eV in 4 of 32, and the other direction's by 0.02 eV on average (1% of the mean value), and by over 0.1 eV in 3 of 32. In tests, mostly of metals' grain boundaries, a new search in a cell of about twice the area changed the easiest direction's value by 0.15 eV on average (8% of the mean value), and by over 0.1 eV in 7 of 12, and the other direction's by 0.13 eV on average (6% of the mean value), and by over 0.1 eV in 3 of 11. One ordered boundary or interface at 0 K isn't a real one, which is more disordered and has many routes.", "lab_check": "This sort missed its lab check, of activation energies along wires' interfaces. Differences between liners or caps were off by 0.39 eV, or 128% of their measured size. Real liners and caps are often amorphous, and ours are crystals.", "clean_interface": {"method": "r²SCAN", "surface_cells_of_wire_and_partner": [13, 4], "angle_between_their_shortest_lattice_vectors_deg": 13.9, "wire_strain_percent": 0, "partner_principal_strains_percent": [-0.9, -0.9], "wire_thickness_A": 14.3, "partner_thickness_A": 11.2, "wire_atoms_in_a_full_layer": 13, "wire_atoms_added_at_the_interface": 0, "wires_outer_layers": [{"atoms": 13, "spacing_from_the_partners_first_layer_A": 1.63}], "pairs_across_the_interface": {"Ru-O": {"shortest_A": 1.97, "within_2.54_A": {"pairs_per_nm2": 19.4, "mean_A": 2.16}}, "Ru-Si": {"shortest_A": 2.73, "within_3.08_A": {"pairs_per_nm2": 4.9, "mean_A": 2.97}}}, "work_of_parting_one_layer_within_the_wire_J_m2": 5.56, "found_by": "learned potentials' searches over translations and the number of the wire's atoms, with the lowest forms relaxed in r²SCAN. The orientation and termination were chosen, and the interface was kept sharp."}, "doubts": ["Some of these results are doubtful; see the notes after them."], "in_the_perfect_crystal": [{"defect": "Mo on a site", "searched": {"PET-MAD": {"starts": 5, "forms": 1}, "r²SCAN": {"forms": 1}}, "forms": [{"form": "A", "Mo": {"neighbours_A": {"Ru": [2.65, 2.65, 2.65, 2.65, 2.65, 2.65, 2.72, 2.72, 2.72, 2.72, 2.72, 2.72]}, "next_atom_beyond_those_A": 3.78, "Voronoi_volume_A3": 13.7, "from_the_nearest_Ru_site_A": 0.0, "Bader_charge_e": 0.85}, "over_the_lowest_form_eV": {"r²SCAN": 0.0}}], "lowest_form_over_the_lowest_state_of_Mo_here_eV": {"r²SCAN": 0.0, "PBEsol": 0.0, "RPBE": 0.0}}, {"defect": "Mo in place of Ru, with one Ru vacancy", "searched": {"PET-MAD": {"starts": 40, "forms": 15, "paths": 56}, "r²SCAN": {"forms": 11, "paths": 4, "further_tops_looked_at": 10}}, "forms": [{"form": "A", "Mo": {"neighbours_A": {"Ru": [2.64, 2.65, 2.65, 2.66, 2.67, 2.68, 2.69, 2.71, 2.71, 2.72, 2.73, 2.73]}, "next_atom_beyond_those_A": 3.76, "Voronoi_volume_A3": 13.7, "from_the_nearest_Ru_site_A": 0.03, "Bader_charge_e": 0.86}, "emptiest_Ru_site_before_it_was_emptied": {"neighbours_A": {"Ru": [2.64, 2.64, 2.64, 2.64, 2.64, 2.64, 2.7, 2.7, 2.7, 2.7, 2.7, 2.7]}, "next_atom_beyond_those_A": 3.78, "Voronoi_volume_A3": 13.5}, "nearest_atom_to_that_site_now_A": 2.59, "Mo_to_that_A": 5.02, "over_the_lowest_form_eV": {"r²SCAN": 0.0}}, {"form": "B", "Mo": {"neighbours_A": {"Ru": [2.65, 2.65, 2.65, 2.65, 2.65, 2.65, 2.72, 2.72, 2.72, 2.72, 2.74, 2.74]}, "next_atom_beyond_those_A": 3.77, "Voronoi_volume_A3": 13.7, "from_the_nearest_Ru_site_A": 0.0, "Bader_charge_e": 0.87}, "emptiest_Ru_site_before_it_was_emptied": {"neighbours_A": {"Ru": [2.64, 2.64, 2.64, 2.64, 2.64, 2.64, 2.7, 2.7, 2.7, 2.7, 2.7, 2.7]}, "next_atom_beyond_those_A": 3.78, "Voronoi_volume_A3": 13.5}, "nearest_atom_to_that_site_now_A": 2.61, "Mo_to_that_A": 5.41, "over_the_lowest_form_eV": {"r²SCAN": 0.0}}, {"form": "C", "Mo": {"neighbours_A": {"Ru": [2.62, 2.62, 2.63, 2.63, 2.68, 2.69, 2.69, 2.72, 2.72, 2.78, 2.78]}, "next_atom_beyond_those_A": 3.71, "Voronoi_volume_A3": 14.9, "from_the_nearest_Ru_site_A": 0.09, "Bader_charge_e": 0.83}, "emptiest_Ru_site_before_it_was_emptied": {"neighbours_A": {"Ru": [2.64, 2.64, 2.64, 2.64, 2.64, 2.64, 2.7, 2.7, 2.7, 2.7, 2.7, 2.7]}, "next_atom_beyond_those_A": 3.78, "Voronoi_volume_A3": 13.5}, "nearest_atom_to_that_site_now_A": 2.55, "Mo_to_that_A": 2.55, "over_the_lowest_form_eV": {"r²SCAN": 0.02}}, {"form": "D", "Mo": {"neighbours_A": {"Ru": [2.65, 2.65, 2.65, 2.65, 2.65, 2.66, 2.71, 2.72, 2.72, 2.72, 2.72, 2.76]}, "next_atom_beyond_those_A": 3.77, "Voronoi_volume_A3": 13.7, "from_the_nearest_Ru_site_A": 0.0, "Bader_charge_e": 0.85}, "emptiest_Ru_site_before_it_was_emptied": {"neighbours_A": {"Ru": [2.64, 2.64, 2.64, 2.64, 2.64, 2.64, 2.7, 2.7, 2.7, 2.7, 2.7, 2.7]}, "next_atom_beyond_those_A": 3.78, "Voronoi_volume_A3": 13.5}, "nearest_atom_to_that_site_now_A": 2.6, "Mo_to_that_A": 4.65, "over_the_lowest_form_eV": {"r²SCAN": 0.07}}, {"form": "E", "Mo": {"neighbours_A": {"Ru": [2.65, 2.65, 2.65, 2.65, 2.65, 2.65, 2.72, 2.72, 2.72, 2.72, 2.73, 2.73]}, "next_atom_beyond_those_A": 3.78, "Voronoi_volume_A3": 13.7, "from_the_nearest_Ru_site_A": 0.0, "Bader_charge_e": 0.85}, "emptiest_Ru_site_before_it_was_emptied": {"neighbours_A": {"Ru": [2.64, 2.64, 2.64, 2.64, 2.64, 2.64, 2.7, 2.7, 2.7, 2.7, 2.7, 2.7]}, "next_atom_beyond_those_A": 3.78, "Voronoi_volume_A3": 13.5}, "nearest_atom_to_that_site_now_A": 2.61, "Mo_to_that_A": 6.02, "over_the_lowest_form_eV": {"r²SCAN": 0.08}}], "lowest_form_over_the_lowest_state_of_Mo_here_eV": {"r²SCAN": 2.81, "PBEsol": 3.04, "RPBE": 2.65}, "main_hops": [{"hop": 1, "between_forms": ["C", "C"], "atoms_that_move_A": [["Mo", 2.46]], "Mo_at_the_top": {"neighbours_A": {"Ru": [2.45, 2.45, 2.45, 2.45]}, "next_atom_beyond_those_A": 2.99, "Voronoi_volume_A3": 17.3, "Bader_charge_e": 0.84}, "top_over_its_two_ends_eV": {"r²SCAN": [1.59, 1.59]}, "top_over_the_lowest_form_eV": {"r²SCAN": 1.61}}, {"hop": 2, "between_forms": ["C", "D"], "atoms_that_move_A": [["Ru", 2.67]], "Ru_at_the_top": {"neighbours_A": {"Ru": [2.39, 2.44, 2.45, 2.54, 2.8, 2.81, 2.84, 2.84]}, "next_atom_beyond_those_A": 3.45, "Voronoi_volume_A3": 16.7, "Bader_charge_e": 0.08}, "top_over_its_two_ends_eV": {"r²SCAN": [2.31, 2.27]}, "top_over_the_lowest_form_eV": {"r²SCAN": 2.34}}, {"hop": 3, "between_forms": ["E", "B"], "atoms_that_move_A": [["Ru", 2.58]], "Ru_at_the_top": {"neighbours_A": {"Ru": [2.45, 2.45, 2.45, 2.45]}, "next_atom_beyond_those_A": 2.94, "Voronoi_volume_A3": 17.2, "Bader_charge_e": 0.08}, "top_over_its_two_ends_eV": {"r²SCAN": [2.3, 2.37]}, "top_over_the_lowest_form_eV": {"r²SCAN": 2.37}}, {"hop": 4, "between_forms": ["E", "D"], "atoms_that_move_A": [["Ru", 2.68]], "Ru_at_the_top": {"neighbours_A": {"Ru": [2.39, 2.44, 2.44, 2.55, 2.79, 2.81, 2.81, 2.82]}, "next_atom_beyond_those_A": 3.47, "Voronoi_volume_A3": 16.7, "Bader_charge_e": 0.09}, "top_over_its_two_ends_eV": {"r²SCAN": [2.37, 2.38]}, "top_over_the_lowest_form_eV": {"r²SCAN": 2.45}}], "lowest_route_in_any_direction": {"hops_in_a_repeat": 14, "repeat_A": 4.26, "highest_hop": 4, "migration_barrier_eV": {"r²SCAN": 2.45, "PBEsol": 2.52, "RPBE": 2.25}}}, {"defect": "Mo as an interstitial, or on a site beside an interstitial Ru atom", "not_calculated": "The learned potential put this defect's forms, and any routes that it found, over 1 eV above another's."}], "at_the_interface": [{"defect": "Mo on a site", "searched": {"PET-MAD": {"starts": 42, "forms": 27}, "r²SCAN": {"forms": 5}}, "forms": [{"form": "A", "Mo": {"height_A": -0.47, "neighbours_A": {"O": [2.06, 2.09]}, "next_atom_beyond_those_A": 2.55, "Voronoi_volume_A3": 13.7, "from_the_nearest_Ru_site_A": 0.34, "Bader_charge_e": 1.21}, "over_the_lowest_form_eV": {"r²SCAN": 0.0}}, {"form": "B", "Mo": {"height_A": -0.61, "neighbours_A": {"O": [2.04, 2.11]}, "next_atom_beyond_those_A": 2.56, "Voronoi_volume_A3": 12.9, "from_the_nearest_Ru_site_A": 0.09, "Bader_charge_e": 1.24}, "over_the_lowest_form_eV": {"r²SCAN": 0.12}}], "lowest_form_over_the_lowest_state_of_Mo_here_eV": {"r²SCAN": 0.0, "PBEsol": 0.0, "RPBE": 0.0}}, {"defect": "Mo in place of Ru, with one Ru vacancy", "searched": {"PET-MAD": {"starts": 292, "forms": 334, "paths": 259}, "r²SCAN": {"forms": 32, "paths": 16, "further_tops_looked_at": 26}}, "forms": [{"form": "A", "Mo": {"height_A": -0.59, "neighbours_A": {"O": [1.99, 2.1]}, "next_atom_beyond_those_A": 2.61, "Voronoi_volume_A3": 13.5, "from_the_nearest_Ru_site_A": 0.26, "Bader_charge_e": 1.27}, "emptiest_Ru_site_before_it_was_emptied": {"height_A": -0.76, "neighbours_A": {"O": [2.07, 2.13]}, "next_atom_beyond_those_A": 2.55, "Voronoi_volume_A3": 12.5}, "nearest_atom_to_that_site_now_A": 1.78, "Mo_to_that_A": 2.44, "over_the_lowest_form_eV": {"r²SCAN": 0.0}}, {"form": "B", "Mo": {"height_A": -0.57, "neighbours_A": {"O": [2.04, 2.1]}, "next_atom_beyond_those_A": 2.52, "Voronoi_volume_A3": 13.7, "from_the_nearest_Ru_site_A": 0.27, "Bader_charge_e": 1.22}, "emptiest_Ru_site_before_it_was_emptied": {"height_A": -0.87, "neighbours_A": {"O": [2.19, 2.76], "Ru": [2.52, 2.55, 2.56, 2.58, 2.65, 2.67, 2.7, 2.71, 2.75]}, "next_atom_beyond_those_A": 3.11, "Voronoi_volume_A3": 13.3}, "nearest_atom_to_that_site_now_A": 2.42, "Mo_to_that_A": 2.89, "over_the_lowest_form_eV": {"r²SCAN": 0.56}}, {"form": "C", "Mo": {"height_A": -0.59, "neighbours_A": {"O": [2.14, 2.16]}, "next_atom_beyond_those_A": 2.39, "Voronoi_volume_A3": 13.0, "from_the_nearest_Ru_site_A": 0.3, "Bader_charge_e": 1.27}, "emptiest_Ru_site_before_it_was_emptied": {"height_A": -0.91, "neighbours_A": {"O": [2.09]}, "next_atom_beyond_those_A": 2.52, "Voronoi_volume_A3": 13.1}, "nearest_atom_to_that_site_now_A": 2.12, "Mo_to_that_A": 2.81, "host_atoms_well_off_their_sites": 2, "over_the_lowest_form_eV": {"r²SCAN": 0.95}}, {"form": "D", "Mo": {"height_A": -0.47, "neighbours_A": {"O": [2.14, 2.19, 2.25]}, "next_atom_beyond_those_A": 2.55, "Voronoi_volume_A3": 13.0, "from_the_nearest_Ru_site_A": 0.44, "Bader_charge_e": 1.3}, "emptiest_Ru_site_before_it_was_emptied": {"height_A": -0.77, "neighbours_A": {"O": [2.22, 2.49], "Ru": [2.59, 2.59, 2.6, 2.62, 2.64, 2.64, 2.71, 2.8, 2.81]}, "next_atom_beyond_those_A": 3.45, "Voronoi_volume_A3": 13.7}, "nearest_atom_to_that_site_now_A": 2.08, "Mo_to_that_A": 2.91, "host_atoms_well_off_their_sites": 2, "over_the_lowest_form_eV": {"r²SCAN": 1.02}}], "lowest_form_over_the_lowest_state_of_Mo_here_eV": {"r²SCAN": 0.54, "PBEsol": 0.58, "RPBE": 0.41}, "main_hops": [{"hop": 1, "between_forms": ["one that isn't listed", "one that isn't listed"], "atoms_that_move_A": [["Ru", 2.86]], "Ru_at_the_top": {"height_A": -0.72, "neighbours_A": {"O": [2.01], "Ru": [2.27, 2.46]}, "next_atom_beyond_those_A": 2.77, "Voronoi_volume_A3": 17.1, "Bader_charge_e": 0.41, "moment_muB": 1.2}, "top_over_the_lowest_form_eV": {"r²SCAN": 2.72}}, {"hop": 2, "between_forms": ["D", "B"], "atoms_that_move_A": [["Mo", 3.05], ["O", 0.81]], "Mo_at_the_top": {"height_A": -0.74, "neighbours_A": {"O": [2.0], "Ru": [2.31, 2.4, 2.53]}, "next_atom_beyond_those_A": 2.86, "Voronoi_volume_A3": 17.2, "Bader_charge_e": 1.11}, "top_over_its_two_ends_eV": {"r²SCAN": [1.75, 2.21]}, "top_over_the_lowest_form_eV": {"r²SCAN": 2.77}}, {"hop": 3, "between_forms": ["one that isn't listed", "one that isn't listed"], "atoms_that_move_A": [["Ru", 2.77]], "Ru_at_the_top": {"height_A": -0.88, "neighbours_A": {"O": [2.11], "Ru": [2.4, 2.63, 2.64, 2.64], "Mo": [2.43]}, "next_atom_beyond_those_A": 3.06, "Voronoi_volume_A3": 16.2, "Bader_charge_e": 0.24, "moment_muB": 0.83}, "top_over_the_lowest_form_eV": {"r²SCAN": 2.8}}, {"hop": 4, "between_forms": ["D", "C"], "atoms_that_move_A": [["Ru", 2.67]], "Ru_at_the_top": {"height_A": -0.82, "neighbours_A": {"O": [1.95], "Ru": [2.32, 2.37]}, "next_atom_beyond_those_A": 2.75, "Voronoi_volume_A3": 17.0, "Bader_charge_e": 0.32, "moment_muB": 0.9}, "top_over_its_two_ends_eV": {"r²SCAN": [1.81, 1.88]}, "top_over_the_lowest_form_eV": {"r²SCAN": 2.83}}], "lowest_route_along_[2-1-10]": {"highest_hop": 4, "migration_barrier_eV": {"r²SCAN": 2.83, "PBEsol": 2.96, "RPBE": 2.61}}, "lowest_route_along_[01-10]": {"highest_hop": 4, "migration_barrier_eV": {"r²SCAN": 2.83, "PBEsol": 2.96, "RPBE": 2.61}}}, {"defect": "Mo as an interstitial, or on a site beside an interstitial Ru atom", "searched": {"PET-MAD": {"starts": 314, "forms": 149, "paths": 459}, "r²SCAN": {"forms": 28, "paths": 10, "further_tops_looked_at": 33}}, "forms": [{"form": "A", "Mo": {"height_A": 1.23, "neighbours_A": {"O": [1.89, 1.9, 2.02]}, "next_atom_beyond_those_A": 2.31, "Voronoi_volume_A3": 11.2, "from_the_nearest_Ru_site_A": 2.58, "Bader_charge_e": 1.76}, "host_atoms_well_off_their_sites": 4, "over_the_lowest_form_eV": {"r²SCAN": 0.0}}, {"form": "B", "Mo": {"height_A": 0.81, "neighbours_A": {"O": [1.95, 1.96], "Ru": [2.27, 2.32]}, "next_atom_beyond_those_A": 2.72, "Voronoi_volume_A3": 12.4, "from_the_nearest_Ru_site_A": 2.03, "Bader_charge_e": 1.38}, "host_atoms_well_off_their_sites": 1, "over_the_lowest_form_eV": {"r²SCAN": 1.23}}, {"form": "C", "Mo": {"height_A": 0.95, "neighbours_A": {"O": [1.87, 1.9]}, "next_atom_beyond_those_A": 2.19, "Voronoi_volume_A3": 11.9, "from_the_nearest_Ru_site_A": 1.9, "Bader_charge_e": 1.6}, "host_atoms_well_off_their_sites": 2, "over_the_lowest_form_eV": {"r²SCAN": 1.5}}], "main_hops": [{"hop": 1, "between_forms": ["B", "C"], "atoms_that_move_A": [["Mo", 3.19], ["O", 1.21], ["O", 1.11], ["O", 0.85], ["O", 0.81]], "Mo_at_the_top": {"height_A": 0.9, "neighbours_A": {"O": [1.84, 2.01, 2.37], "Ru": [2.19, 2.44]}, "next_atom_beyond_those_A": 2.78, "Voronoi_volume_A3": 11.5, "Bader_charge_e": 1.57}, "top_over_its_two_ends_eV": {"r²SCAN": [0.92, 0.65]}, "top_over_the_lowest_form_eV": {"r²SCAN": 2.15}}], "lowest_route_along_[2-1-10]": {"highest_hop": 1, "migration_barrier_eV": {"r²SCAN": 2.15, "PBEsol": 2.15, "RPBE": 1.87}}, "lowest_route_along_[01-10]": {"highest_hop": 1, "migration_barrier_eV": {"r²SCAN": 2.15, "PBEsol": 2.15, "RPBE": 1.87}}}], "result": {"in the perfect crystal": {"carried_in_r²SCAN_by": "Mo in place of Ru, with one Ru vacancy", "activation_energy_eV": {"r²SCAN": 5.26, "PBEsol": 5.55, "RPBE": 4.9}}, "along [2-1-10]": {"carried_in_r²SCAN_by": "Mo as an interstitial, or on a site beside an interstitial Ru atom", "activation_energy_eV": {"r²SCAN": 2.7, "PBEsol": 3.01, "RPBE": 2.72}}, "along [01-10]": {"carried_in_r²SCAN_by": "Mo as an interstitial, or on a site beside an interstitial Ru atom", "activation_energy_eV": {"r²SCAN": 2.7, "PBEsol": 3.01, "RPBE": 2.72}}, "segregation_energy_eV_negative_if_bound": {"r²SCAN": -1.19, "PBEsol": -1.15, "RPBE": -1.01}, "easiest_top_over_the_lowest_state_in_the_perfect_crystal_eV": {"r²SCAN": 1.51, "PBEsol": 1.86, "RPBE": 1.71}, "easiest_direction_less_the_perfect_crystal_eV": {"r²SCAN": -2.56, "PBEsol": -2.55, "RPBE": -2.18}, "agreement": "The methods agree on the sign. In r²SCAN, PBEsol and RPBE the activation energy is lower along the interface. They span 0.38 eV, or 15% of the largest.", "with_the_segregation_energy_counted": {"about": "That difference plus the segregation energy is the change in the activation energy of the flux of Mo, while it's dilute and in equilibrium with the perfect crystal. A strongly bound one soon fills its sites, and then gains less.", "easiest_direction_less_the_perfect_crystal_eV": {"r²SCAN": -3.75, "PBEsol": -3.7, "RPBE": -3.19}, "agreement": "The methods agree on the sign. In r²SCAN, PBEsol and RPBE that flux has a lower activation energy along the interface. They span 0.56 eV, or 15% of the largest."}, "log10_rates": {"about": "The common logarithm of (kT/h) exp(−E/kT), per second, with that activation energy as E. The prefactor is assumed, and entropies and correlation are left out, so it may be off by a few powers of ten.", "at_100_C": {"easiest direction": {"r²SCAN": -23.6, "PBEsol": -27.8, "RPBE": -23.8, "spread": 4.2}, "perfect crystal": {"r²SCAN": -58.2, "PBEsol": -62.1, "RPBE": -53.3, "spread": 8.8}}, "at_400_C": {"easiest direction": {"r²SCAN": -7.1, "PBEsol": -9.4, "RPBE": -7.2, "spread": 2.3}, "perfect crystal": {"r²SCAN": -26.2, "PBEsol": -28.4, "RPBE": -23.5, "spread": 4.9}}}}, "structures": {"of": "Mo as an interstitial, or on a site beside an interstitial Ru atom, at the interface, relaxed in r²SCAN", "cell_A": [[9.4652, 2.342, 0.0], [-6.7608, 7.0261, 0.0], [0.3336, -0.0335, 25.4261]], "interface_at_z_A": 12.71, "symbols": "Si Si Si Si O O O O O O O O Ru Ru Ru Ru Ru Ru Ru Ru Ru Ru Ru Ru Ru O O O O O O O O Si Si Si Si O O O O O O O O Si Si Si Si O O O O O O O O Si Si Si Si O O O O O O O O Si Si Si Si O O O O O O O O Ru Ru Ru Ru Ru Ru Ru Ru Ru Ru Ru Ru Ru Ru Ru Ru Ru Ru Ru Ru Ru Ru Ru Ru Ru Ru Ru Ru Ru Ru Ru Ru Ru Ru Ru Ru Ru Ru Ru Ru Ru Ru Ru Ru Ru Ru Ru Ru Ru Ru Ru Ru Ru Ru Ru Ru Ru Ru Ru Ru Ru Ru Ru Ru Ru Ru Ru Ru Ru Ru Ru Ru Ru Ru Ru Ru Ru Ru Mo", "lowest_form_A": [[6.59, 3.06, 21.91], [3.56, 6.03, 21.89], [2.09, 1.33, 21.9], [-1.09, 5.08, 21.99], [6.25, 1.89, 23.03], [3.45, 4.64, 22.68], [-4.71, 7.05, 22.89], [-0.81, 3.86, 23.06], [-1.66, 6.23, 23.01], [1.81, 2.61, 22.83], [3.22, 7.2, 22.99], [6.55, 4.45, 22.73], [-5.98, 7.07, 24.67], [-0.62, 2.4, 24.72], [-1.95, 4.68, 24.68], [-3.4, 7.06, 24.59], [2.08, 2.41, 24.73], [0.69, 4.68, 24.7], [-0.6, 7.06, 24.65], [4.86, 2.37, 24.68], [3.46, 4.68, 24.66], [2.1, 7.04, 24.68], [7.45, 2.32, 24.74], [6.18, 4.69, 24.66], [4.69, 7.06, 24.67], [-2.18, 7.3, 13.72], [1.4, 4.47, 13.61], [9.8, 2.71, 13.86], [-3.53, 3.88, 13.44], [1.13, 7.09, 14.02], [3.44, 2.63, 13.63], [-4.81, 5.57, 14.86], [-1.15, 2.54, 13.93], [1.29, 5.59, 14.74], [4.24, 1.62, 14.61], [-3.64, 4.46, 14.95], [-0.42, 1.48, 14.84], [5.56, 2.41, 15.18], [2.8, 6.0, 15.31], [0.81, 2.0, 15.72], [-2.27, 5.09, 15.46], [0.3, 5.21, 15.94], [3.35, 1.27, 15.92], [5.27, 5.71, 16.02], [8.12, 2.8, 15.69], [6.67, 2.51, 16.35], [3.77, 5.72, 16.63], [1.94, 1.36, 16.68], [-1.15, 4.91, 16.61], [-0.04, 8.1, 17.1], [3.3, 4.31, 17.2], [-5.2, 6.92, 17.21], [-1.31, 3.41, 17.18], [-1.41, 5.98, 17.78], [1.89, 2.31, 17.98], [3.5, 6.86, 17.73], [6.46, 3.67, 17.45], [-0.81, 7.38, 18.32], [2.43, 3.74, 18.45], [-5.55, 5.93, 18.42], [-2.17, 2.49, 18.22], [4.74, 1.28, 18.86], [1.26, 4.75, 18.9], [2.64, 8.83, 19.23], [6.19, 5.71, 18.99], [0.28, 7.11, 19.48], [3.4, 3.48, 19.69], [-4.27, 5.73, 19.38], [-1.1, 1.87, 19.24], [1.13, 5.88, 20.07], [4.33, 2.23, 20.11], [-3.52, 4.5, 20.12], [-0.4, 0.75, 20.15], [5.66, 2.95, 20.63], [2.6, 6.26, 20.59], [1.0, 1.3, 20.71], [-2.1, 4.91, 20.75], [0.36, 5.35, 21.38], [3.57, 1.35, 21.22], [5.04, 6.29, 21.32], [8.1, 2.72, 21.38], [8.51, 3.18, 1.29], [-2.33, 3.19, 1.3], [-3.67, 5.54, 1.26], [1.75, 0.84, 1.28], [0.39, 3.18, 1.32], [-0.97, 5.55, 1.28], [-2.31, 7.87, 1.27], [3.1, 3.19, 1.3], [1.74, 5.53, 1.27], [0.39, 7.87, 1.32], [5.8, 3.21, 1.31], [4.45, 5.53, 1.27], [3.08, 7.88, 1.3], [-6.38, 7.11, 3.43], [-0.98, 2.42, 3.43], [-2.34, 4.77, 3.4], [-3.68, 7.1, 3.41], [1.74, 2.42, 3.42], [0.38, 4.77, 3.41], [-0.98, 7.1, 3.42], [4.43, 2.42, 3.42], [3.08, 4.77, 3.42], [1.73, 7.1, 3.43], [7.14, 2.43, 3.43], [5.78, 4.78, 3.42], [4.43, 7.1, 3.42], [8.48, 3.22, 5.56], [-2.34, 3.22, 5.55], [-3.7, 5.56, 5.55], [1.72, 0.87, 5.56], [0.36, 3.22, 5.56], [-0.99, 5.55, 5.55], [-2.34, 7.89, 5.55], [3.06, 3.21, 5.55], [1.71, 5.55, 5.56], [0.36, 7.9, 5.55], [5.77, 3.22, 5.56], [4.42, 5.56, 5.56], [3.07, 7.89, 5.56], [0.36, 0.1, 7.69], [-1.0, 2.44, 7.69], [-2.35, 4.79, 7.69], [-3.71, 7.13, 7.67], [1.69, 2.43, 7.68], [0.34, 4.78, 7.69], [-1.0, 7.13, 7.68], [4.41, 2.45, 7.67], [3.05, 4.79, 7.67], [1.7, 7.13, 7.69], [7.12, 2.44, 7.66], [5.75, 4.79, 7.68], [4.4, 7.12, 7.69], [8.44, 3.22, 9.82], [-2.36, 3.22, 9.8], [-3.73, 5.57, 9.82], [1.7, 0.87, 9.84], [0.32, 3.21, 9.82], [-1.02, 5.59, 9.82], [-2.35, 7.92, 9.8], [3.04, 3.24, 9.78], [1.68, 5.58, 9.81], [0.34, 7.92, 9.82], [5.76, 3.23, 9.79], [4.38, 5.57, 9.83], [3.05, 7.89, 9.83], [-6.43, 7.19, 11.86], [-1.05, 2.44, 11.88], [-2.41, 4.76, 11.81], [-3.65, 7.16, 11.86], [1.73, 2.47, 11.83], [0.35, 4.77, 11.82], [-1.09, 7.2, 11.9], [4.35, 2.51, 11.79], [2.95, 4.79, 11.85], [1.55, 7.1, 11.93], [7.04, 2.47, 11.83], [5.77, 4.81, 11.83], [4.41, 7.08, 11.95], [3.0, 7.84, 13.94]], "top_of_the_easiest_route_A": [[6.59, 3.06, 21.91], [3.56, 6.03, 21.89], [2.09, 1.33, 21.9], [-1.09, 5.08, 21.99], [6.25, 1.89, 23.03], [3.45, 4.64, 22.68], [-4.71, 7.05, 22.89], [-0.81, 3.86, 23.06], [-1.66, 6.23, 23.01], [1.81, 2.61, 22.83], [3.22, 7.2, 22.99], [6.55, 4.45, 22.73], [-5.98, 7.07, 24.67], [-0.62, 2.4, 24.72], [-1.95, 4.68, 24.68], [-3.4, 7.06, 24.59], [2.08, 2.41, 24.73], [0.69, 4.68, 24.7], [-0.6, 7.06, 24.65], [4.86, 2.37, 24.68], [3.46, 4.68, 24.66], [2.1, 7.04, 24.68], [7.45, 2.32, 24.74], [6.18, 4.69, 24.66], [4.69, 7.06, 24.67], [-2.52, 7.8, 13.98], [1.57, 5.48, 13.44], [8.77, 2.22, 13.56], [-2.99, 3.48, 13.58], [0.36, 7.28, 14.94], [3.16, 3.08, 13.68], [-4.79, 5.32, 13.87], [-0.6, 2.5, 13.78], [1.13, 5.87, 14.96], [3.88, 2.16, 14.78], [-3.73, 4.42, 14.69], [-0.5, 1.14, 14.61], [5.41, 2.69, 15.21], [2.46, 6.22, 15.74], [0.91, 1.15, 15.37], [-2.51, 5.22, 15.43], [0.15, 4.82, 15.68], [3.26, 1.77, 16.19], [5.02, 5.87, 15.86], [7.86, 3.22, 15.75], [6.5, 2.79, 16.45], [3.66, 5.84, 16.72], [1.8, 1.32, 16.68], [-1.29, 4.91, 16.45], [-0.12, 8.41, 17.2], [3.3, 4.37, 17.28], [-4.86, 6.92, 17.4], [-1.5, 3.48, 17.16], [-1.26, 6.08, 17.57], [1.39, 2.5, 17.71], [3.64, 6.9, 17.93], [6.21, 3.88, 17.58], [-0.78, 7.43, 18.29], [2.28, 3.7, 18.35], [-5.5, 6.0, 18.55], [-2.3, 2.64, 18.27], [4.72, 1.14, 18.95], [1.22, 4.77, 18.92], [2.61, 9.01, 19.11], [6.1, 5.91, 19.02], [0.33, 7.14, 19.43], [3.2, 3.2, 19.57], [-4.37, 5.88, 19.7], [-1.22, 2.01, 19.29], [1.14, 5.9, 20.07], [4.29, 2.17, 20.12], [-3.57, 4.59, 20.24], [-0.44, 0.86, 20.12], [5.56, 2.99, 20.67], [2.62, 6.26, 20.58], [0.97, 1.36, 20.72], [-2.09, 4.94, 20.76], [0.36, 5.41, 21.39], [3.58, 1.32, 21.29], [5.08, 6.27, 21.43], [8.07, 2.73, 21.33], [8.53, 3.18, 1.29], [-2.31, 3.18, 1.29], [-3.65, 5.54, 1.25], [1.77, 0.84, 1.28], [0.41, 3.18, 1.32], [-0.95, 5.54, 1.28], [-2.29, 7.86, 1.27], [3.12, 3.18, 1.3], [1.76, 5.52, 1.27], [0.41, 7.87, 1.32], [5.82, 3.2, 1.31], [4.47, 5.53, 1.27], [3.1, 7.88, 1.3], [-6.34, 7.1, 3.42], [-0.94, 2.41, 3.42], [-2.3, 4.76, 3.4], [-3.63, 7.1, 3.4], [1.78, 2.41, 3.41], [0.42, 4.76, 3.41], [-0.94, 7.1, 3.42], [4.47, 2.41, 3.41], [3.13, 4.76, 3.42], [1.77, 7.09, 3.41], [7.19, 2.42, 3.43], [5.82, 4.76, 3.41], [4.48, 7.1, 3.41], [8.55, 3.19, 5.54], [-2.28, 3.2, 5.54], [-3.63, 5.54, 5.54], [1.79, 0.85, 5.54], [0.44, 3.2, 5.54], [-0.92, 5.54, 5.54], [-2.27, 7.88, 5.55], [3.14, 3.2, 5.54], [1.78, 5.54, 5.55], [0.43, 7.88, 5.55], [5.84, 3.2, 5.56], [4.49, 5.54, 5.55], [3.14, 7.88, 5.56], [0.46, 0.08, 7.67], [-0.91, 2.43, 7.67], [-2.27, 4.76, 7.66], [-3.62, 7.1, 7.68], [1.8, 2.41, 7.66], [0.45, 4.76, 7.65], [-0.91, 7.11, 7.67], [4.51, 2.43, 7.67], [3.16, 4.78, 7.68], [1.8, 7.11, 7.67], [7.2, 2.43, 7.68], [5.84, 4.76, 7.67], [4.5, 7.1, 7.69], [8.59, 3.22, 9.75], [-2.26, 3.19, 9.79], [-3.59, 5.56, 9.83], [1.83, 0.85, 9.83], [0.46, 3.19, 9.79], [-0.91, 5.5, 9.71], [-2.26, 7.91, 9.79], [3.14, 3.22, 9.77], [1.79, 5.56, 9.79], [0.45, 7.91, 9.8], [5.87, 3.2, 9.82], [4.5, 5.56, 9.84], [3.16, 7.89, 9.81], [-6.36, 7.1, 11.8], [-0.85, 2.45, 11.82], [-2.26, 4.7, 11.86], [-3.54, 7.13, 11.9], [1.87, 2.45, 11.84], [0.47, 4.78, 11.8], [-0.95, 6.98, 11.8], [4.47, 2.54, 11.83], [3.12, 4.77, 11.84], [1.82, 7.06, 11.84], [7.27, 2.55, 11.94], [5.9, 4.82, 11.88], [4.52, 7.2, 11.88], [-0.58, 8.15, 13.61]]}, "notes_on_the_results": {"doubts": ["For Mo in place of Ru, with one Ru vacancy, at the interface: at its highest point in either direction the two sides have sheared by 0.4 Å, which one defect couldn't do to a wide interface, so that barrier may depend on the cell's width.", "For Mo as an interstitial, or on a site beside an interstitial Ru atom, at the interface: the host can rebuild around it into a structure that is 0.18 eV lower in r²SCAN, at the relaxations' settings. That was set aside, so its forms here are only metastable, and a route through rebuilt ones might have a lower top."]}, "run_times": ["search for forms and paths on the learned potential PET-MAD, 45 runs (95 to 160 atoms): 2 to 3,788 s each on 8 vCPUs (AMD EPYC, Intel Xeon).", "search for forms and paths on the learned potential PET-MAD, 3 runs (158 to 160 atoms): 80 to 9,769 s each on 16 vCPUs (AMD EPYC, Intel Xeon).", "force constants on the learned potential PET-MAD, from which DFT's optimiser starts, 36 runs (158 to 160 atoms): 43 to 381 s each on 8 vCPUs (AMD EPYC, Intel Xeon).", "r²SCAN relaxations of forms, paths and saddles in the DFT code, 51 runs (158 to 160 atoms): 14 to 580 s each on one H100.", "r²SCAN single point, with a search for lower electronic states, in the DFT code, 16 runs (96 to 160 atoms): 34 to 93 s each on one H100.", "PBEsol stresses of the perfect crystal, for its lattice, in the DFT code (2 atoms): 13 s on 16 vCPUs (AMD EPYC).", "PBEsol single point, with a search for lower electronic states, in the DFT code, 6 runs (158 to 160 atoms): 25 to 29 s each on one H100.", "RPBE stresses of the perfect crystal, for its lattice, in the DFT code (2 atoms): 13 s on 16 vCPUs (AMD EPYC).", "RPBE single point, with a search for lower electronic states, in the DFT code, 6 runs (158 to 160 atoms): 27 to 38 s each on one H100.", "PBEsol single point, with a search for lower electronic states, in the DFT code (159 atoms): 32 s on one H200.", "RPBE single point, with a search for lower electronic states, in the DFT code (159 atoms): 28 s on one H200.", "r²SCAN relaxations of forms, paths and saddles in the DFT code, 18 runs (95 to 96 atoms): 317 to 1,324 s each on 8 vCPUs (AMD EPYC, AMD EPYC 9755, Intel Xeon, Intel Xeon 6975P-C).", "PBEsol single point, with a search for lower electronic states, in the DFT code, 5 runs (95 to 96 atoms): 311 to 650 s each on 8 vCPUs (AMD EPYC, AMD EPYC 9755).", "RPBE single point, with a search for lower electronic states, in the DFT code, 5 runs (95 to 96 atoms): 413 to 755 s each on 8 vCPUs (AMD EPYC, AMD EPYC 9755, Intel Xeon).", "r²SCAN single point, with a search for lower electronic states, in the DFT code, 9 runs (95 atoms): 988 to 1,564 s each on 8 vCPUs (AMD EPYC, AMD EPYC 9755, Intel Xeon).", "r²SCAN single point, with a search for lower electronic states, in the DFT code (96 atoms): 357 s on 16 vCPUs (AMD EPYC)."]}